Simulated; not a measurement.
{"material": "Fm-3m PbSe(100) on P6₃cm GdInO₃(10-10)", "family": "junctions of semiconductors and insulators", "design": {"substrate": "GdInO3", "film": "PbSe", "fit": 1}, "method": "One abrupt interface between two stoichiometric slabs in vacuum, at 0 K, with the film strained to the substrate. Indices are on the axes of each space group's standard setting. Each crystal was relaxed beforehand in r²SCAN+rVV10 in VASP. The learned potential PET-MAD ranked its faces and endings, and with D3 chose the arrangement, and but for magnetic metals and some other magnets set the film's thinning and inner displacements and each slab's far face, which DFT holds as they are. r²SCAN+rVV10 in our DFT code (PAW, 480 eV, dipole correction) relaxed up to 6 Å on each side of the interface, and the same atoms of each slab alone, for up to three pairs of endings. The values are those of the pair with the highest work of separation less the cost of its two cuts, which is the potential's less what the bare slabs gain in DFT. Band edges are those of the unstrained bulk crystals in HSE06, plus any spin–orbit shift, lined up by the atoms' potentials in each slab's middle, and followed to the interface along any field there. The spin–orbit shifts of PbSe are HSE06's own, on that build. They're how far the whole zone's edges move, against the mean potential, when the coupling is turned on. The spin–orbit shifts of GdInO₃ are from r²SCAN in VASP.", "check_against_measurements": {"summary": "The valence offsets were compared with published measurements on 103 pairs, whatever face was measured, and the conduction offsets on 40, many of them derived from measured gaps. They were 0.91 and 0.93 eV off (root mean square). Half of the valence offsets were within 0.38 eV, but 19 missed by over 1 eV, and the worst by 3.9 eV. Sorted afterwards, those with a face that is said to be made neutral by a partly filled plane, or with a warning of a field, did no better than predicting no change, and those with a gap of over 6 eV were about 1.2 eV off. The work and the dipole are unchecked. About a fifth of the library was added after this comparison: most of its magnets, ordered alloys and semimetals, every crystal of over 24 atoms, and those with Pr, Nd or a noble gas.", "properties": {"valence offset": {"bar": "missed, with a mean error in a change of 0.92 eV, against a bar of 0.35 and 1.76 for predicting no change", "least_change_taken_as_resolved": "0.95 eV"}, "conduction offset": {"bar": "missed, with a mean error in a change of 0.70 eV, against a bar of 0.35 and 1.42 for predicting no change", "least_change_taken_as_resolved": "0.95 eV"}}}, "known_limit": "Where our DFT code holds a lanthanide's 4f shell in the core, it uses pslibrary's PAW files with an added f projector. That projector was set by agreement with VASP, so a repeat in VASP isn't wholly independent. Our DFT code often warns that a k-mesh, which is shifted off Γ, lacks the crystal's symmetry. For 107 bulk crystals with that warning, the HSE06 gaps were within 0.1 eV of VASP's. Its effect on the slabs is untested.", "warnings": ["The 4f electrons of Gd are held in the core, as for a trivalent atom, by pslibrary's PAW files with an added f projector that was set by agreement with VASP.", "Only those faces of GdInO₃ that have small cells were tried, so it may have one of lower energy.", "Nothing tests how far the two crystals would react in time, or whether this interface could be grown. Other faces, endings or oxygen contents can give very different values."], "caution": "Some of these results are doubtful; see the notes after them.", "substrate": {"formula": "GdInO3", "space_group": "P6_3cm", "lattice_lengths_A": [6.323, 6.323, 12.297], "face": "(10-10)", "cells_in_the_ending": 1, "outer_planes_before_relaxing": "Gd₂In₂O₄, O₂ at 0.3 Å, Gd₂In₂O₄ at 1.9 Å, O₂ at 2.1 Å", "on_the_relaxed_bare_face": "each element's outermost atom lies at a depth of 0.0 Å for O, 0.2 Å for In and 0.3 Å for Gd", "hse06_gap_eV": 3.54, "r2scan_rvv10_gap_without_spin_orbit_coupling_eV": 2.57, "spin_orbit_coupling_included": true, "bare_ionisation_energy_eV": 6.37, "bare_electron_affinity_eV": 2.83}, "film": {"formula": "PbSe", "space_group": "Fm-3m", "lattice_lengths_A": [6.145, 6.145, 6.145], "face": "(100)", "cells_in_the_ending": 1, "outer_planes_before_relaxing": "PbSe, PbSe at 3.1 Å", "on_the_relaxed_bare_face": "each element's outermost atom lies at a depth of 0.0 Å for Se and 0.1 Å for Pb", "note": "The lattice lengths are the unstrained crystal's, and the bare levels the strained film's.", "hse06_gap_eV": 0.15, "r2scan_rvv10_gap_without_spin_orbit_coupling_eV": 0.57, "spin_orbit_coupling_included": true, "bare_ionisation_energy_eV": 4.57, "bare_electron_affinity_eV": 4.42}, "fit": "4 cells of PbSe(100) on 1 of GdInO₃(10-10), with [001] along [1-210], in 77.8 Å² and 184 atoms; the film is strained by +2.9% and +0.1% in the plane and −0.2% along its normal", "values": {"valence_offset_eV": 2.67, "conduction_offset_eV": -0.71, "work_of_separation_J_per_m2": 1.2, "shortest_distance_across_A": 2.34, "interface_dipole_eV": 0.87, "alignment": "straddling (type I), with the lower conduction edge in PbSe and the higher valence edge in PbSe"}, "standard_errors": {"valence_offset_eV": 0.06, "conduction_offset_eV": 0.06, "interface_dipole_eV": 0.05, "shortest_distance_across_A": 0.07}, "definitions": {"valence_offset_eV": "The film's valence edge less the substrate's.", "conduction_offset_eV": "The film's conduction edge less the substrate's.", "work_of_separation_J_per_m2": "The energy to part the interface into two relaxed slabs, with the film still strained.", "shortest_distance_across_A": "The shortest distance between an atom of the substrate and one of the film.", "interface_dipole_eV": "How far joining raises the film's levels against the substrate's, from where a common vacuum level puts them.", "standard_errors": "Rough allowances for tied endings, a field in a slab, charge in r²SCAN's bands or a semimetal's gap on the k-mesh. They aren't statistical, and leave out the method's own error."}, "search": ["the learned potential PET-MAD, with D3's dispersion, relaxed 30 placings of 3 pairs of endings, and has a work of separation of 1.26 J/m² for this one", "GdInO₃ ends, before relaxing and in one cell of its face, in Gd₂In₂O₄, O₂ at 0.3 Å, Gd₂In₂O₄ at 1.9 Å, O₂ at 2.1 Å", "PbSe ends, before relaxing and in one cell of its face, in PbSe, PbSe at 3.1 Å", "the potential has no spin, and was given Y in place of Gd"], "other_endings": ["in the same DFT with GdInO₃ ending in Gd₂In₂O₄, O₂ at 0.3 Å, Gd₂In₂O₆ at 2.0 Å, which ranks 0.00 J/m² behind: valence offset +2.80 eV, conduction offset −0.58 eV, dipole +0.98 eV and work of separation 1.19 J/m², with a bare ionisation energy of 6.39 eV for GdInO₃ and Pb–O nearest across (its joined cell's furthest atom, of Pb, moved 0.58 Å)", "in the same DFT with GdInO₃ ending in Gd₂In₂O₆, Gd₂In₂O₄ at 1.8 Å, O₂ at 2.0 Å, which ranks 0.01 J/m² behind: valence offset +2.76 eV, conduction offset −0.63 eV, dipole +0.97 eV and work of separation 1.19 J/m², with a bare ionisation energy of 6.37 eV for GdInO₃ and Pb–O nearest across (its joined cell's furthest atom, of Pb, moved 0.58 Å)", "another pair of endings ties with the first, in this ranking or in the potential's alone, so its values could have come first"], "bonding": "shortest distance across 2.34 Å (Pb–O, the film's atom first); contacts within 1.17 times their covalent radii and 0.7 Å of both atoms' shortest: Pb–O 2.6 per nm² at 2.34 Å, Se–In 2.6 per nm² at 2.68 Å, Se–Gd 2.6 per nm² at 2.90 Å", "structure": {"cell_A": [[6.323, 0.0, 0.0], [0.0, 12.297, 0.0], [0.0, 0.0, 57.6]], "symbols": "Gd Gd In In O O O O O O O O Gd Gd O O In In O O O O In In Gd Gd O O O O Gd Gd In In O O O O O O O O Gd Gd O O In In O O O O In In Gd Gd O O O O Gd Gd In In O O O O O O O O Gd Gd O O In In O O O O In In Gd Gd O O O O Gd Gd In In O O O O O O O O Gd Gd O O In In O O O O In In Gd Gd O O O O Pb Se Pb Se Pb Se Pb Se Pb Se Pb Se Pb Se Pb Se Pb Se Pb Se Pb Se Pb Se Pb Se Pb Se Pb Se Pb Se Pb Se Pb Se Pb Se Pb Se Pb Se Pb Se Pb Se Pb Se Pb Se Pb Se Pb Se Pb Se Pb Se Pb Se Pb Se Pb Se", "substrate_atoms": 120, "positions_from_the_learned_potential_A": [[6.29, 0.13, 7.08], [0.04, 6.28, 7.08], [4.5, 9.04, 6.98], [1.83, 2.89, 6.98], [0.22, 8.54, 6.83], [6.11, 2.39, 6.83], [4.56, 11.05, 6.82], [1.76, 4.9, 6.82], [4.18, 7.03, 6.97], [2.15, 0.88, 6.97], [0.98, 11.14, 8.52], [5.35, 4.99, 8.52], [3.15, 11.88, 8.59], [3.17, 5.74, 8.59], [3.19, 9.4, 8.67], [3.13, 3.25, 8.66], [1.13, 9.02, 8.62], [5.19, 2.87, 8.62], [1.17, 6.9, 8.86], [5.15, 0.75, 8.86], [2.02, 0.76, 10.31], [4.3, 6.91, 10.31], [2.09, 2.85, 10.47], [4.24, 9.0, 10.47], [6.32, 5.7, 10.51], [6.32, 11.85, 10.51], [6.3, 3.18, 10.43], [0.02, 9.33, 10.43], [2.18, 4.95, 10.62], [4.14, 11.1, 10.62], [3.16, 0.02, 12.26], [3.16, 6.17, 12.26], [1.05, 8.99, 12.26], [5.27, 2.84, 12.26], [3.16, 8.61, 12.26], [3.16, 2.46, 12.26], [1.23, 11.08, 12.26], [5.09, 4.93, 12.26], [0.87, 6.91, 12.26], [5.45, 0.76, 12.26], [4.13, 11.08, 13.94], [2.2, 4.93, 13.94], [6.32, 11.86, 14.09], [6.32, 5.71, 14.09], [6.32, 9.32, 14.09], [6.32, 3.18, 14.09], [4.22, 8.99, 14.09], [2.11, 2.84, 14.09], [4.31, 6.91, 14.25], [2.02, 0.76, 14.25], [5.18, 0.76, 15.76], [1.15, 6.91, 15.76], [5.27, 2.84, 15.91], [1.05, 8.99, 15.91], [3.16, 5.71, 15.91], [3.16, 11.86, 15.91], [3.16, 3.18, 15.91], [3.16, 9.32, 15.91], [5.36, 4.93, 16.07], [0.97, 11.08, 16.07], [6.32, 0.02, 17.74], [6.32, 6.17, 17.74], [4.21, 8.99, 17.74], [2.11, 2.84, 17.74], [6.32, 8.61, 17.74], [6.32, 2.46, 17.74], [4.39, 11.08, 17.74], [1.93, 4.93, 17.74], [4.03, 6.91, 17.74], [2.29, 0.76, 17.74], [0.97, 11.08, 19.41], [5.36, 4.93, 19.41], [3.16, 11.86, 19.57], [3.16, 5.71, 19.57], [3.16, 9.32, 19.57], [3.16, 3.18, 19.57], [1.05, 8.99, 19.57], [5.27, 2.84, 19.57], [1.15, 6.91, 19.72], [5.18, 0.76, 19.72], [2.02, 0.76, 21.23], [4.31, 6.91, 21.23], [2.11, 2.84, 21.39], [4.22, 8.99, 21.39], [0.0, 5.71, 21.39], [0.0, 11.86, 21.39], [0.0, 3.18, 21.39], [0.0, 9.32, 21.39], [2.2, 4.93, 21.54], [4.13, 11.08, 21.54], [3.16, 0.03, 23.13], [3.16, 6.18, 23.13], [1.06, 8.99, 23.2], [5.27, 2.84, 23.2], [3.16, 8.6, 23.22], [3.16, 2.45, 23.22], [1.22, 11.09, 23.21], [5.1, 4.94, 23.21], [0.88, 6.91, 23.19], [5.44, 0.76, 23.19], [4.14, 11.07, 24.79], [2.18, 4.92, 24.79], [6.3, 11.88, 24.98], [0.03, 5.74, 24.98], [6.31, 9.27, 25.03], [0.01, 3.12, 25.03], [4.21, 8.97, 25.05], [2.11, 2.82, 25.05], [4.29, 6.88, 25.14], [2.03, 0.73, 25.14], [5.07, 0.72, 26.65], [1.25, 6.87, 26.65], [5.25, 2.81, 26.83], [1.07, 8.95, 26.83], [3.19, 5.65, 26.59], [3.13, 11.8, 26.59], [3.15, 3.26, 26.84], [3.18, 9.41, 26.85], [5.35, 4.97, 26.88], [0.97, 11.12, 26.88], [6.3, 2.83, 50.72], [3.16, 2.82, 50.78], [3.16, 2.82, 47.9], [6.31, 2.82, 47.87], [6.31, 2.83, 44.68], [3.15, 2.83, 44.68], [3.15, 2.83, 41.61], [6.31, 2.83, 41.61], [6.31, 2.83, 38.54], [3.15, 2.83, 38.54], [3.15, 2.83, 35.48], [6.31, 2.83, 35.48], [6.22, 2.87, 32.46], [3.14, 2.84, 32.44], [2.93, 2.87, 29.38], [6.32, 2.83, 29.28], [6.3, 8.98, 50.72], [3.16, 8.97, 50.78], [3.16, 8.97, 47.9], [6.31, 8.97, 47.87], [6.31, 8.98, 44.68], [3.15, 8.98, 44.68], [3.15, 8.98, 41.61], [6.31, 8.98, 41.61], [6.31, 8.98, 38.54], [3.15, 8.98, 38.54], [3.15, 8.98, 35.48], [6.31, 8.98, 35.48], [0.05, 9.02, 32.47], [3.24, 8.99, 32.44], [3.39, 9.02, 29.37], [6.32, 8.98, 29.28], [3.14, 5.91, 50.72], [6.32, 5.89, 50.78], [6.32, 5.9, 47.9], [3.15, 5.89, 47.87], [3.15, 5.9, 44.68], [6.31, 5.9, 44.68], [6.31, 5.9, 41.61], [3.15, 5.9, 41.61], [3.15, 5.9, 38.54], [6.31, 5.9, 38.54], [6.31, 5.9, 35.48], [3.15, 5.9, 35.48], [3.24, 5.92, 32.42], [6.26, 5.86, 32.46], [6.31, 5.87, 28.8], [3.25, 5.94, 29.46], [3.14, 12.05, 50.72], [6.32, 12.04, 50.78], [6.32, 12.04, 47.9], [3.15, 12.04, 47.87], [3.15, 12.05, 44.68], [6.31, 12.05, 44.68], [6.31, 12.05, 41.61], [3.15, 12.05, 41.61], [3.15, 12.05, 38.54], [6.31, 12.05, 38.54], [6.31, 12.05, 35.48], [3.15, 12.05, 35.48], [3.07, 12.06, 32.42], [0.05, 12.01, 32.46], [0.01, 12.02, 28.8], [3.08, 12.09, 29.46]], "relaxed_positions_A": [[6.29, 0.13, 7.08], [0.04, 6.28, 7.08], [4.5, 9.04, 6.98], [1.83, 2.89, 6.98], [0.22, 8.54, 6.83], [6.11, 2.39, 6.83], [4.56, 11.05, 6.82], [1.76, 4.9, 6.82], [4.18, 7.03, 6.97], [2.15, 0.88, 6.97], [0.98, 11.14, 8.52], [5.35, 4.99, 8.52], [3.15, 11.88, 8.59], [3.17, 5.74, 8.59], [3.19, 9.4, 8.67], [3.13, 3.25, 8.66], [1.13, 9.02, 8.62], [5.19, 2.87, 8.62], [1.17, 6.9, 8.86], [5.15, 0.75, 8.86], [2.02, 0.76, 10.31], [4.3, 6.91, 10.31], [2.09, 2.85, 10.47], [4.24, 9.0, 10.47], [6.32, 5.7, 10.51], [6.32, 11.85, 10.51], [6.3, 3.18, 10.43], [0.02, 9.33, 10.43], [2.18, 4.95, 10.62], [4.14, 11.1, 10.62], [3.16, 0.02, 12.26], [3.16, 6.17, 12.26], [1.05, 8.99, 12.26], [5.27, 2.84, 12.26], [3.16, 8.61, 12.26], [3.16, 2.46, 12.26], [1.23, 11.08, 12.26], [5.09, 4.93, 12.26], [0.87, 6.91, 12.26], [5.45, 0.76, 12.26], [4.13, 11.08, 13.94], [2.2, 4.93, 13.94], [6.32, 11.86, 14.09], [6.32, 5.71, 14.09], [6.32, 9.32, 14.09], [6.32, 3.18, 14.09], [4.22, 8.99, 14.09], [2.11, 2.84, 14.09], [4.31, 6.91, 14.25], [2.02, 0.76, 14.25], [5.18, 0.76, 15.76], [1.15, 6.91, 15.76], [5.27, 2.84, 15.91], [1.05, 8.99, 15.91], [3.16, 5.71, 15.91], [3.16, 11.86, 15.91], [3.16, 3.18, 15.91], [3.16, 9.32, 15.91], [5.36, 4.93, 16.07], [0.97, 11.08, 16.07], [6.32, 0.02, 17.74], [6.32, 6.17, 17.74], [4.21, 8.99, 17.74], [2.11, 2.84, 17.74], [6.32, 8.61, 17.74], [6.32, 2.46, 17.74], [4.39, 11.08, 17.74], [1.93, 4.93, 17.74], [4.03, 6.91, 17.74], [2.29, 0.76, 17.74], [0.97, 11.08, 19.41], [5.36, 4.93, 19.41], [3.16, 11.86, 19.57], [3.16, 5.71, 19.57], [3.16, 9.32, 19.57], [3.16, 3.18, 19.57], [1.05, 8.99, 19.57], [5.27, 2.84, 19.57], [1.15, 6.91, 19.72], [5.18, 0.76, 19.72], [2.02, 0.76, 21.23], [4.31, 6.91, 21.23], [2.11, 2.84, 21.39], [4.22, 8.99, 21.39], [0.0, 5.71, 21.39], [0.0, 11.86, 21.39], [0.0, 3.18, 21.39], [0.0, 9.32, 21.39], [2.2, 4.93, 21.54], [4.13, 11.08, 21.54], [3.16, 0.04, 23.17], [3.16, 6.19, 23.17], [1.06, 9.0, 23.23], [5.27, 2.85, 23.23], [3.18, 8.61, 23.23], [3.15, 2.46, 23.23], [1.22, 11.09, 23.22], [5.1, 4.94, 23.22], [0.88, 6.93, 23.2], [5.45, 0.78, 23.2], [4.14, 11.06, 24.82], [2.19, 4.91, 24.82], [6.29, 11.88, 25.04], [0.03, 5.73, 25.05], [6.32, 9.3, 25.07], [0.0, 3.15, 25.07], [4.21, 8.97, 25.1], [2.11, 2.82, 25.1], [4.3, 6.89, 25.18], [2.02, 0.74, 25.18], [5.07, 0.75, 26.66], [1.26, 6.9, 26.66], [5.26, 2.81, 26.9], [1.07, 8.96, 26.9], [3.19, 5.65, 26.68], [3.13, 11.8, 26.68], [3.16, 3.26, 26.88], [3.17, 9.41, 26.88], [5.38, 4.97, 26.98], [0.95, 11.12, 26.98], [6.31, 2.85, 50.82], [3.16, 2.84, 50.88], [3.17, 2.84, 48.0], [6.32, 2.84, 47.96], [6.32, 2.85, 44.77], [3.16, 2.85, 44.77], [3.16, 2.85, 41.71], [6.32, 2.85, 41.71], [6.32, 2.85, 38.64], [3.16, 2.85, 38.64], [3.16, 2.85, 35.57], [6.32, 2.85, 35.57], [6.22, 2.8, 32.58], [3.14, 2.85, 32.51], [2.98, 2.85, 29.49], [6.36, 2.81, 29.35], [6.31, 9.0, 50.82], [3.16, 8.99, 50.88], [3.17, 8.99, 48.0], [6.32, 8.99, 47.96], [6.32, 9.0, 44.77], [3.16, 9.0, 44.77], [3.16, 9.0, 41.71], [6.32, 9.0, 41.71], [6.32, 9.0, 38.64], [3.16, 9.0, 38.64], [3.16, 9.0, 35.57], [6.32, 9.0, 35.57], [0.03, 8.95, 32.58], [3.2, 9.0, 32.51], [3.35, 9.0, 29.49], [6.29, 8.96, 29.35], [3.15, 5.93, 50.82], [6.33, 5.91, 50.88], [6.33, 5.92, 48.0], [3.16, 5.91, 47.96], [3.16, 5.92, 44.77], [6.32, 5.92, 44.77], [6.32, 5.92, 41.71], [3.16, 5.92, 41.71], [3.16, 5.92, 38.64], [6.32, 5.92, 38.64], [6.32, 5.92, 35.57], [3.16, 5.92, 35.57], [3.08, 5.91, 32.55], [6.37, 5.92, 32.52], [6.27, 5.82, 28.96], [3.26, 5.97, 29.56], [3.15, 12.07, 50.82], [6.33, 12.06, 50.88], [6.33, 12.07, 48.0], [3.16, 12.06, 47.96], [3.16, 12.07, 44.77], [6.32, 12.07, 44.77], [6.32, 12.07, 41.71], [3.16, 12.07, 41.71], [3.16, 12.07, 38.64], [6.32, 12.07, 38.64], [6.32, 12.07, 35.57], [3.16, 12.07, 35.57], [3.07, 12.06, 32.55], [0.02, 12.07, 32.52], [0.06, 11.97, 28.96], [3.07, 12.12, 29.55]], "largest_force_eV_per_A": 0.01}, "notes_on_the_results": {"warnings": ["Spin–orbit coupling may close or invert PbSe's gap, so its edges may be out by a few tenths of an eV.", "The comparison with measurements had no search of the whole zone, and took every spin–orbit shift from r²SCAN, so it doesn't test how the edges of PbSe are found here."]}, "run_times": ["structure search with the learned potential PET-MAD and D3 (184 atoms): 540 s on 16 vCPUs (AMD EPYC).", "r²SCAN+rVV10 potentials and edges of a bulk crystal in our DFT code (30 atoms): 11 s on 16 vCPUs (AMD EPYC).", "HSE06 band edges of a bulk crystal in our DFT code (30 atoms): 59 s on 60 vCPUs (AMD EPYC).", "r²SCAN+rVV10 potentials and edges of a bulk crystal in our DFT code (2 atoms): 4 s on 16 vCPUs (AMD EPYC).", "HSE06 band edges of a bulk crystal in our DFT code (2 atoms): 6 s on 16 vCPUs (AMD EPYC).", "r²SCAN+rVV10 relaxation of a slab in our DFT code, 9 runs (120 to 184 atoms): 580 to 8,892 s each on 16 vCPUs (AMD EPYC, Intel Xeon).", "r²SCAN+rVV10 single point of a slab in our DFT code, 6 runs (120 to 184 atoms): 220 to 2,414 s each on 16 vCPUs (AMD EPYC, Intel Xeon).", "r²SCAN+rVV10 relaxation of a slab in our DFT code (64 atoms): 139 s on 16 vCPUs (AMD EPYC).", "r²SCAN+rVV10 single point of a slab in our DFT code (64 atoms): 77 s on 16 vCPUs (AMD EPYC).", "HSE06 band edges of GdInO₃, at listed points and over the zone, in our DFT code (30 atoms): 43 s on 16 vCPUs (Intel Xeon).", "HSE06 band edges of PbSe, at listed points and over the zone, in our DFT code (2 atoms): 9 s on 16 vCPUs (Intel Xeon).", "HSE06 band edges of PbSe over the zone, without and with spin–orbit coupling, each started from r²SCAN, in our DFT code (2 atoms): 41 s on 16 vCPUs (Intel Xeon)."]}